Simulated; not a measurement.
{"formula": "LaMg5Ru2", "space_group": "P4_2/ncm", "property": "orbital make-up of the electronic states", "method": {"name": "r²SCAN, with Löwdin's projections of the states", "program": "our DFT code", "known_error": "In our tests on 61 crystals, our DFT code and VASP agreed within 0.05 eV on a centre and 1 point on a share nine times in ten, but another choice of orbitals often changes a share by 10 to 60% of itself, and typically moves a centre by 0.1 eV, or by 0.3 for an early metal's d and 0.7 for a metal's p."}, "notes": ["Our DFT code projects the states on free atoms' orbitals, made orthogonal by Löwdin's method, and our own script averages over energy, so counts and shares are approximate.", "A shell's centre is the mean energy of the middle 80% of its filled states, over all its element's atoms, and its marks are the means around their 10% and 90% points. Its count includes its share of the bonds, so a formally empty shell has one too.", "Energies are from the Fermi level, and states are counted down to −12 eV, or −17 for La 5d. A shell may have gaps between its marks, so its centre is a mean and needn't be a level. Weight in a distant band can pull a mark far out, and the centre too.", "Densities of states are of both spins, and are converged to about 5%, except beside narrow peaks and in dips. Those at the Fermi level are averaged over about 0.1 eV, so beside a steep edge they take in its tail.", "The d shell of La is wide enough to take in part of the neighbours' states, so its weight in the filled states and at the Fermi level can be too high.", "The f shell of La is empty in the free atom, so its count is mixed in from other states, and its weight in the filled states and at the Fermi level depends much on the projection."], "caution": "Some of these results are doubtful; see the notes after them.", "structure": {"origin_choice": 2, "cell": {"a": 9.739, "c": 7.123}, "sites": [["La", "4e", 0.25, 0.25, 0.0957], ["Mg", "4c", 0, 0, 0.5], ["Mg", "16j", 0.0504, 0.7081, 0.6528], ["Ru", "8i", 0.0727, 0.0727, 0.1523]], "relaxed_in": "r²SCAN", "starting_structure": "a guess, made by putting other elements into another crystal's structure, and relaxing or resizing it with learned potentials"}, "values": {"filled_shells": {"La 5d": {"electrons_per_atom": 2.7, "centre_eV": -2.35, "lower_mark_eV": -3.8, "upper_mark_eV": -0.7}, "La 4f": {"electrons_per_atom": 0.4, "centre_eV": -1.34, "lower_mark_eV": -2.6, "upper_mark_eV": -0.4}, "Ru 4d": {"electrons_per_atom": 7.9, "centre_eV": -1.92, "lower_mark_eV": -3.1, "upper_mark_eV": -0.8}}, "states_at_the_fermi_level_per_eV_per_atom": 0.42, "mean_states_per_eV_per_atom_in_ranges_from_the_fermi_level": {"−1.5 to 0 eV": 0.71, "−0.3 to 0 eV": 0.49, "0 to 0.3 eV": 0.44, "0 to 1.5 eV": 0.49}, "shares_at_the_fermi_level_percent": {"Ru 4d": 34, "La 5d": 13, "La 4f": 3, "the rest": 51}, "states_at_the_fermi_level_per_eV_per_atom_of_its_element": {"La 5d": 0.43, "La 4f": 0.085, "Ru 4d": 0.57}}, "ground_state": {"method": "r²SCAN", "program": "our DFT code", "energy_above_hull_meV_per_atom": 24, "magnetic_order": "none"}, "notes_on_the_results": {"notes": ["Within 1.5 eV of the Fermi level the density of states, per eV and atom and averaged over about 0.1 eV, is highest (1.26) at −1.35 eV. Within 1.5 eV of the Fermi level it is lowest (0.39) at +1.30 eV.", "The rest of the states lies in shells that aren't named, such as most elements' outer s, or in no orbital, as between the atoms. At the Fermi level it is so large that the named shells are a poor description. Most metals' empty p shells aren't projected on, so their neighbours' counts and shares take in part of that weight."]}, "run_times": {"this_property": ["Our DFT code, r²SCAN single point with density of states (32 atoms, 80 k-points, 441-point k-mesh for the density of states): 1.9 min on 16 vCPUs (Intel Xeon)."]}}